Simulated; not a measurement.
{"formula": "Y2Pt3CuSn4", "space_group": "P-4m2", "property": "Bader charges", "method": {"name": "r²SCAN, with Bader's analysis of the density", "program": "our DFT code", "known_error": "In our tests on over 100 crystals, our DFT code's and VASP's mean charges of an element differed by 0.01 e in the median, and by about 0.3 e at most, in perchlorates, where our DFT code's match a calculation with all the electrons."}, "notes": ["Sites are numbered by element in the order of the structure's list, and are given only where an element's atoms differ by 0.05 e or more.", "A Bader charge is not an oxidation state: in a salt it's usually smaller, and in an alloy it also counts how the atoms share the space.", "Our own script averages the atoms' charges, and gives any maximum of the density on a bond between two like atoms of a non-metal or metalloid to those atoms.", "Electrons between the atoms, as in an electride, count as an atom's unless the density has a maximum there.", "The values leave out spin–orbit coupling."], "structure": {"cell": {"a": 4.402, "c": 11.043}, "sites": [["Y", "2g", 0, 0.5, 0.2332], ["Pt", "1a", 0, 0, 0], ["Pt", "2g", 0, 0.5, 0.637], ["Cu", "1b", 0.5, 0.5, 0], ["Sn", "1c", 0.5, 0.5, 0.5], ["Sn", "1d", 0, 0, 0.5], ["Sn", "2g", 0, 0.5, 0.8704]], "relaxed_in": "r²SCAN", "starting_structure": "a guess, made by putting other elements into a known structure and scaling its cell"}, "values": {"mean_charges_e": {"Y": 1.79, "Pt": -1.55, "Cu": -0.24, "Sn": 0.33}, "charges_of_unlike_sites_e": {"Pt1": -1.37, "Pt2": -1.64, "Sn1": 0.58, "Sn2": 0.57, "Sn3": 0.09}, "mean_basin_volumes_Å3": {"Y": 17.3, "Pt": 26.8, "Cu": 16.0, "Sn": 20.8}}, "ground_state": {"method": "r²SCAN", "program": "our DFT code", "energy_above_hull_meV_per_atom": 98, "magnetic_order": "none"}, "run_times": {"this_property": ["Our DFT code, r²SCAN single point with Bader charges (10 atoms, 384 k-points): 70 s on 4 vCPUs (Intel Xeon)."]}}